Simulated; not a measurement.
{"material": "Fm-3m TiN(100) on I4/mmm Ba₄Sb₂O(001)", "family": "metals on semiconductors and insulators", "design": {"substrate": "Ba4Sb2O", "film": "TiN", "fit": 1}, "method": "One abrupt interface between two stoichiometric slabs in vacuum, at 0 K, with the film strained to the substrate. Indices are on the axes of each space group's standard setting. Each crystal was relaxed beforehand in r²SCAN+rVV10 in VASP. The learned potential PET-MAD ranked its faces and endings, and with D3 chose the arrangement, and but for magnetic metals and some other magnets set the film's thinning and inner displacements and each slab's far face, which DFT holds as they are. r²SCAN+rVV10 in our DFT code (PAW, 480 eV, dipole correction) relaxed up to 6 Å on each side of the interface, and the same atoms of each slab alone, for up to three pairs of endings. The values are those of the pair with the highest work of separation less the cost of its two cuts, which is the potential's less what the bare slabs gain in DFT. Band edges are those of the unstrained bulk crystals in HSE06, plus any spin–orbit shift from r²SCAN in VASP, lined up by the atoms' potentials in each slab's middle, and followed to the interface along any field there.", "check_against_measurements": {"summary": "The barriers were compared with published measurements on 249 pairs, whatever face was measured and with a pair's two barriers related by its measured gap, and were 0.45 eV off for electrons and 0.53 for holes (root mean square), with the largest misses on wide gaps. Their differences between two substrates under one metal beat predicting none, though for electrons only narrowly without the gaps of over 5 eV, but those between two metals on one substrate didn't: they were 0.44 eV off against 0.38, though 70% of those measured at 0.2 eV or more had the right sign. The works were compared with those of 62 pairs, mostly from liquid drops on ceramics or glass and then raised by 28% (the median by which the solid metals' calculated surface energies exceed their liquids' measured surface tensions), and were 0.76 J/m² too high on average, most of all on nitrides, SiC and diamond, and their differences were worse than predicting none (1.04 against 0.54 J/m²). The dipole is unchecked. Where two metals' barriers were calculated to differ by 0.65 eV or more, the measured difference was typically a third of that, so a ranking of metals is the calculation's, and may not hold in real contacts. The 25 electron barriers that were calculated at 0.6 eV or less, with 1.5 eV or more for holes, were 0.5 eV too low on average. About a fifth of the library was added after this comparison: most of its magnets, ordered alloys and semimetals, every crystal of over 24 atoms, and those with Pr, Nd or a noble gas. Eleven electron barriers with those metals, seven of them Cr's, were then 0.77 eV off, or 0.43 without Cr on BN, which was 2.2 eV too low. Three more were stopped unfinished.", "properties": {"electron barrier": {"bar": "missed, with an error in a change of substrate of 0.63 eV, against a bar of 0.40 and 1.31 for predicting no change", "least_change_taken_as_resolved": "0.65 eV"}, "hole barrier": {"bar": "missed, with an error in a change of substrate of 0.80 eV, against a bar of 0.40 and 1.71 for predicting no change", "least_change_taken_as_resolved": "0.8 eV"}}, "failed": {"a barrier's change between two metals on one substrate": "an error of 0.44 eV, against a bar of 0.40 and 0.38 for predicting no change", "work of separation": "an error in a change of 1.04 J/m², against a bar of 0.45 and 0.54 for predicting no change"}}, "known_limit": "Against measurements of liquid metals on crystals with a gap, this method's works of separation did worse than predicting no change. They are those of ideal, clean faces, and can be many times the measured ones, above all on diamond, SiC and nitrides. Our DFT code often warns that a k-mesh, which is shifted off Γ, lacks the crystal's symmetry. For 107 bulk crystals with that warning, the HSE06 gaps were within 0.1 eV of VASP's. Its effect on the slabs is untested.", "warnings": ["Nothing tests how far the two crystals would react in time, or whether this interface could be grown. Other faces, endings or oxygen contents can give very different values."], "caution": "Some of these results are doubtful; see the notes after them.", "substrate": {"formula": "Ba4Sb2O", "space_group": "I4/mmm", "lattice_lengths_A": [5.251, 5.251, 18.231], "face": "(001)", "cells_in_the_ending": 1, "outer_planes_before_relaxing": "Ba, Sb at 0.6 Å", "on_the_relaxed_bare_face": "each element's outermost atom lies at a depth of 0.0 Å for Ba, 0.5 Å for Sb and 2.6 Å for O", "hse06_gap_eV": 0.96, "r2scan_rvv10_gap_without_spin_orbit_coupling_eV": 0.91, "spin_orbit_coupling_included": true, "bare_ionisation_energy_eV": 3.44, "bare_electron_affinity_eV": 2.49}, "film": {"formula": "TiN", "space_group": "Fm-3m", "lattice_lengths_A": [4.233, 4.233, 4.233], "face": "(100)", "cells_in_the_ending": 1, "outer_planes_before_relaxing": "TiN, TiN at 2.1 Å", "on_the_relaxed_bare_face": "each element's outermost atom lies at a depth of 0.0 Å for N and 0.2 Å for Ti", "note": "The lattice lengths are the unstrained crystal's, and the bare levels the strained film's.", "bare_work_function_eV": 2.79}, "fit": "13 cells of TiN(100) on 4 of Ba₄Sb₂O(001), with [05-1] along [010], in 110.3 Å² and 240 atoms; the film is strained by −2.7% and −2.7% in the plane and +1.1% along its normal", "values": {"electron_barrier_eV": -0.16, "hole_barrier_eV": 1.12, "work_of_separation_J_per_m2": 0.58, "shortest_distance_across_A": 2.82, "interface_dipole_eV": 0.47}, "standard_errors": {"electron_barrier_eV": 0.2, "hole_barrier_eV": 0.2, "interface_dipole_eV": 0.2}, "definitions": {"electron_barrier_eV": "The substrate's conduction edge less the Fermi level.", "hole_barrier_eV": "The Fermi level less the substrate's valence edge.", "work_of_separation_J_per_m2": "The energy to part the interface into two relaxed slabs, with the film still strained.", "shortest_distance_across_A": "The shortest distance between an atom of the substrate and one of the film.", "interface_dipole_eV": "How far joining raises the film's levels against the substrate's, from where a common vacuum level puts them.", "standard_errors": "Rough allowances for tied endings, a field in a slab, charge in r²SCAN's bands or a semimetal's gap on the k-mesh. They aren't statistical, and leave out the method's own error."}, "search": ["the learned potential PET-MAD, with D3's dispersion, relaxed 32 placings, and has a work of separation of 0.65 J/m² for this one", "Ba₄Sb₂O ends, before relaxing and in one cell of its face, in Ba, Sb at 0.6 Å", "TiN ends, before relaxing and in one cell of its face, in TiN, TiN at 2.1 Å"], "other_endings": [], "bonding": "shortest distance across 2.82 Å (N–Ba, the film's atom first); contacts within 1.17 times their covalent radii and 0.7 Å of both atoms' shortest: N–Ba 4.5 per nm² at 2.82–3.18 Å, Ti–Ba 4.5 per nm² at 3.11–3.43 Å, Ti–Sb 0.9 per nm² at 3.48 Å", "structure": {"cell_A": [[10.503, 0.0, 0.0], [0.0, 10.503, 0.0], [0.0, 0.0, 51.2]], "symbols": "Ba Sb Ba Ba O Sb Ba Ba Sb Ba Ba O Sb Ba Ba Sb Ba Ba O Sb Ba Ba Sb Ba Ba O Sb Ba Ba Sb Ba Ba O Sb Ba Ba Sb Ba Ba O Sb Ba Ba Sb Ba Ba O Sb Ba Ba Sb Ba Ba O Sb Ba Ba Sb Ba Ba O Sb Ba Ba Sb Ba Ba O Sb Ba Ba Sb Ba Ba O Sb Ba Ba Sb Ba Ba O Sb Ba Ti N Ti N Ti N Ti N Ti N Ti N Ti N Ti N Ti N Ti N Ti N Ti N Ti N Ti N Ti N Ti N Ti N Ti N Ti N Ti N Ti N Ti N Ti N Ti N Ti N Ti N Ti N Ti N Ti N Ti N Ti N Ti N Ti N Ti N Ti N Ti N Ti N Ti N Ti N Ti N Ti N Ti N Ti N Ti N Ti N Ti N Ti N Ti N Ti N Ti N Ti N Ti N Ti N Ti N Ti N Ti N Ti N Ti N Ti N Ti N Ti N Ti N Ti N Ti N Ti N Ti N Ti N Ti N Ti N Ti N Ti N Ti N Ti N Ti N Ti N Ti N Ti N Ti N", "substrate_atoms": 84, "positions_from_the_learned_potential_A": [[5.25, 5.25, 6.64], [2.63, 2.63, 7.2], [2.62, 10.5, 9.62], [0.0, 2.63, 9.62], [0.01, 0.0, 9.27], [2.63, 2.63, 12.26], [0.0, 0.0, 12.86], [2.63, 2.63, 15.76], [5.25, 5.25, 16.36], [0.0, 2.63, 18.87], [2.63, 0.0, 18.87], [2.63, 2.63, 18.87], [0.0, 0.0, 21.37], [2.63, 2.63, 21.97], [5.25, 5.25, 24.87], [2.63, 2.63, 25.47], [2.62, 0.0, 27.99], [10.49, 2.62, 28.0], [0.0, 10.5, 28.24], [2.53, 2.64, 30.58], [0.02, 10.5, 30.91], [5.25, 0.0, 6.64], [2.63, 7.88, 7.2], [2.62, 5.25, 9.62], [0.0, 7.88, 9.62], [0.01, 5.25, 9.27], [2.63, 7.88, 12.26], [0.0, 5.25, 12.86], [2.63, 7.88, 15.76], [5.25, 10.5, 16.36], [0.0, 7.88, 18.87], [2.63, 5.25, 18.87], [2.63, 7.88, 18.87], [0.0, 5.25, 21.37], [2.63, 7.88, 21.97], [5.25, 10.5, 24.87], [2.63, 7.88, 25.47], [2.62, 5.28, 28.02], [0.0, 7.88, 28.0], [0.0, 5.24, 28.24], [2.64, 7.97, 30.58], [0.01, 5.24, 30.91], [10.5, 5.25, 6.64], [7.88, 2.63, 7.2], [7.87, 10.5, 9.62], [5.25, 2.63, 9.62], [5.26, 0.0, 9.27], [7.88, 2.63, 12.26], [5.25, 0.0, 12.86], [7.88, 2.63, 15.76], [10.5, 5.25, 16.36], [5.25, 2.63, 18.87], [7.88, 0.0, 18.87], [7.88, 2.63, 18.87], [5.25, 0.0, 21.37], [7.88, 2.63, 21.97], [10.5, 5.25, 24.87], [7.88, 2.63, 25.47], [7.88, 10.49, 28.02], [5.23, 2.62, 28.02], [5.25, 10.5, 28.24], [7.86, 2.52, 30.58], [5.24, 0.0, 30.91], [10.5, 0.0, 6.64], [7.88, 7.88, 7.2], [7.87, 5.25, 9.62], [5.25, 7.88, 9.62], [5.26, 5.25, 9.27], [7.88, 7.88, 12.26], [5.25, 5.25, 12.86], [7.88, 7.88, 15.76], [10.5, 10.5, 16.36], [5.25, 7.88, 18.87], [7.88, 5.25, 18.87], [7.88, 7.88, 18.87], [5.25, 5.25, 21.37], [7.88, 7.88, 21.97], [10.5, 10.5, 24.87], [7.88, 7.88, 25.47], [7.89, 5.23, 28.04], [5.28, 7.88, 28.03], [5.25, 5.25, 28.2], [7.98, 7.87, 30.58], [5.25, 5.24, 30.86], [5.13, 5.28, 44.35], [5.54, 3.26, 44.56], [5.54, 3.26, 42.32], [5.13, 5.27, 42.34], [5.14, 5.28, 40.23], [5.54, 3.26, 40.19], [5.54, 3.25, 38.05], [5.14, 5.28, 38.09], [5.13, 5.28, 35.95], [5.54, 3.25, 35.95], [5.54, 3.24, 33.96], [5.14, 5.27, 33.69], [9.17, 6.08, 44.35], [9.58, 4.06, 44.56], [9.58, 4.06, 42.32], [9.17, 6.08, 42.34], [9.17, 6.09, 40.23], [9.58, 4.06, 40.19], [9.58, 4.06, 38.04], [9.18, 6.08, 38.1], [9.17, 6.1, 35.95], [9.58, 4.06, 35.95], [9.56, 4.04, 33.97], [9.18, 6.06, 33.72], [6.75, 7.7, 44.35], [7.15, 5.68, 44.56], [7.15, 5.68, 42.32], [6.75, 7.7, 42.34], [6.75, 7.7, 40.23], [7.16, 5.68, 40.19], [7.16, 5.68, 38.05], [6.75, 7.7, 38.1], [6.77, 7.7, 35.97], [7.16, 5.67, 35.95], [7.17, 5.68, 33.96], [6.74, 7.7, 33.81], [2.71, 6.89, 44.35], [3.11, 4.87, 44.56], [3.11, 4.87, 42.32], [2.71, 6.89, 42.34], [2.71, 6.89, 40.23], [3.12, 4.87, 40.19], [3.11, 4.87, 38.05], [2.71, 6.89, 38.1], [2.71, 6.91, 35.98], [3.11, 4.87, 35.94], [3.1, 4.87, 33.95], [2.71, 6.88, 33.82], [0.29, 8.51, 44.35], [0.69, 6.49, 44.56], [0.69, 6.49, 42.32], [0.29, 8.51, 42.34], [0.29, 8.51, 40.23], [0.69, 6.49, 40.19], [0.69, 6.49, 38.05], [0.29, 8.51, 38.09], [0.28, 8.51, 35.94], [0.69, 6.48, 35.96], [0.71, 6.51, 33.99], [0.28, 8.51, 33.7], [8.37, 10.12, 44.35], [8.77, 8.1, 44.56], [8.77, 8.1, 42.32], [8.37, 10.12, 42.34], [8.37, 10.12, 40.23], [8.77, 8.1, 40.19], [8.77, 8.1, 38.04], [8.37, 10.12, 38.09], [8.37, 10.12, 35.94], [8.77, 8.11, 35.88], [8.75, 8.09, 33.72], [8.37, 10.13, 33.71], [5.94, 1.24, 44.35], [6.35, 9.72, 44.56], [6.34, 9.72, 42.32], [5.94, 1.24, 42.34], [5.94, 1.24, 40.23], [6.35, 9.72, 40.19], [6.35, 9.72, 38.04], [5.94, 1.23, 38.09], [5.96, 1.24, 35.95], [6.35, 9.72, 35.96], [6.37, 9.7, 33.99], [5.92, 1.23, 33.7], [4.33, 9.31, 44.35], [4.73, 7.3, 44.56], [4.73, 7.29, 42.32], [4.33, 9.31, 42.34], [4.33, 9.32, 40.23], [4.73, 7.3, 40.19], [4.73, 7.3, 38.05], [4.33, 9.32, 38.09], [4.31, 9.32, 35.95], [4.74, 7.3, 35.94], [4.72, 7.31, 33.95], [4.35, 9.32, 33.72], [1.9, 0.43, 44.35], [2.31, 8.91, 44.56], [2.31, 8.91, 42.32], [1.9, 0.43, 42.34], [1.9, 0.43, 40.23], [2.31, 8.91, 40.19], [2.31, 8.91, 38.03], [1.9, 0.43, 38.09], [1.9, 0.43, 35.94], [2.3, 8.91, 35.89], [2.32, 8.89, 33.76], [1.9, 0.42, 33.71], [9.98, 2.04, 44.35], [10.39, 0.03, 44.56], [10.38, 0.02, 42.32], [9.98, 2.04, 42.34], [9.98, 2.05, 40.23], [10.39, 0.02, 40.19], [10.38, 0.02, 38.04], [9.98, 2.04, 38.09], [9.98, 2.04, 35.94], [10.39, 0.02, 35.97], [10.38, 0.02, 34.01], [9.99, 2.04, 33.72], [7.56, 3.66, 44.35], [7.96, 1.64, 44.56], [7.96, 1.64, 42.32], [7.56, 3.66, 42.34], [7.56, 3.66, 40.23], [7.96, 1.64, 40.19], [7.96, 1.64, 38.04], [7.56, 3.66, 38.1], [7.56, 3.64, 35.97], [7.97, 1.63, 35.88], [7.96, 1.66, 33.73], [7.55, 3.68, 33.82], [3.52, 2.85, 44.35], [3.92, 0.83, 44.56], [3.92, 0.83, 42.32], [3.52, 2.85, 42.34], [3.52, 2.85, 40.23], [3.92, 0.83, 40.19], [3.92, 0.83, 38.04], [3.52, 2.85, 38.1], [3.5, 2.85, 35.98], [3.93, 0.83, 35.95], [3.9, 0.85, 33.97], [3.53, 2.86, 33.83], [1.09, 4.47, 44.35], [1.5, 2.45, 44.56], [1.5, 2.45, 42.32], [1.09, 4.47, 42.34], [1.1, 4.47, 40.23], [1.5, 2.45, 40.19], [1.5, 2.45, 38.04], [1.09, 4.47, 38.09], [1.09, 4.45, 35.95], [1.49, 2.44, 35.89], [1.52, 2.46, 33.76], [1.09, 4.49, 33.7]], "relaxed_positions_A": [[5.25, 5.25, 6.64], [2.63, 2.63, 7.2], [2.62, 10.5, 9.62], [0.0, 2.63, 9.62], [0.01, 0.0, 9.27], [2.63, 2.63, 12.26], [0.0, 0.0, 12.86], [2.63, 2.63, 15.76], [5.25, 5.25, 16.36], [0.0, 2.63, 18.87], [2.63, 0.0, 18.87], [2.63, 2.63, 18.87], [0.0, 0.0, 21.37], [2.63, 2.63, 21.97], [5.25, 5.25, 24.87], [2.63, 2.63, 25.47], [2.63, 0.01, 28.01], [10.49, 2.62, 28.02], [0.0, 10.5, 28.28], [2.59, 2.63, 30.51], [0.01, 10.5, 30.96], [5.25, 0.0, 6.64], [2.63, 7.88, 7.2], [2.62, 5.25, 9.62], [0.0, 7.88, 9.62], [0.01, 5.25, 9.27], [2.63, 7.88, 12.26], [0.0, 5.25, 12.86], [2.63, 7.88, 15.76], [5.25, 10.5, 16.36], [0.0, 7.88, 18.87], [2.63, 5.25, 18.87], [2.63, 7.88, 18.87], [0.0, 5.25, 21.37], [2.63, 7.88, 21.97], [5.25, 10.5, 24.87], [2.63, 7.88, 25.47], [2.62, 5.26, 28.02], [0.01, 7.87, 28.02], [-0.0, 5.25, 28.17], [2.63, 7.91, 30.51], [-0.01, 5.24, 30.97], [10.5, 5.25, 6.64], [7.88, 2.63, 7.2], [7.87, 10.5, 9.62], [5.25, 2.63, 9.62], [5.26, 0.0, 9.27], [7.88, 2.63, 12.26], [5.25, 0.0, 12.86], [7.88, 2.63, 15.76], [10.5, 5.25, 16.36], [5.25, 2.63, 18.87], [7.88, 0.0, 18.87], [7.88, 2.63, 18.87], [5.25, 0.0, 21.37], [7.88, 2.63, 21.97], [10.5, 5.25, 24.87], [7.88, 2.63, 25.47], [7.88, 10.49, 28.02], [5.24, 2.62, 28.02], [5.25, 10.51, 28.17], [7.87, 2.59, 30.51], [5.24, 0.01, 30.98], [10.5, 0.0, 6.64], [7.88, 7.88, 7.2], [7.87, 5.25, 9.62], [5.25, 7.88, 9.62], [5.26, 5.25, 9.27], [7.88, 7.88, 12.26], [5.25, 5.25, 12.86], [7.88, 7.88, 15.76], [10.5, 10.5, 16.36], [5.25, 7.88, 18.87], [7.88, 5.25, 18.87], [7.88, 7.88, 18.87], [5.25, 5.25, 21.37], [7.88, 7.88, 21.97], [10.5, 10.5, 24.87], [7.88, 7.88, 25.47], [7.88, 5.24, 28.02], [5.26, 7.89, 28.02], [5.25, 5.25, 28.1], [7.91, 7.87, 30.51], [5.24, 5.26, 30.89], [5.13, 5.27, 44.39], [5.54, 3.26, 44.61], [5.54, 3.25, 42.36], [5.13, 5.27, 42.39], [5.14, 5.28, 40.27], [5.54, 3.25, 40.24], [5.54, 3.25, 38.08], [5.14, 5.27, 38.15], [5.14, 5.28, 36.0], [5.54, 3.25, 35.98], [5.54, 3.24, 33.99], [5.14, 5.27, 33.71], [9.17, 6.08, 44.39], [9.58, 4.06, 44.61], [9.58, 4.06, 42.36], [9.17, 6.08, 42.39], [9.18, 6.08, 40.27], [9.58, 4.06, 40.24], [9.58, 4.06, 38.08], [9.17, 6.08, 38.15], [9.18, 6.09, 36.01], [9.58, 4.06, 35.99], [9.55, 4.03, 34.02], [9.19, 6.06, 33.76], [6.75, 7.7, 44.39], [7.15, 5.68, 44.61], [7.15, 5.68, 42.36], [6.75, 7.7, 42.39], [6.75, 7.7, 40.27], [7.16, 5.68, 40.24], [7.16, 5.68, 38.08], [6.75, 7.7, 38.16], [6.76, 7.7, 36.03], [7.16, 5.68, 35.98], [7.18, 5.69, 33.99], [6.75, 7.69, 33.88], [2.71, 6.89, 44.39], [3.11, 4.87, 44.61], [3.11, 4.87, 42.36], [2.71, 6.89, 42.39], [2.71, 6.89, 40.27], [3.12, 4.87, 40.24], [3.12, 4.87, 38.09], [2.71, 6.89, 38.16], [2.71, 6.9, 36.03], [3.11, 4.87, 35.98], [3.1, 4.87, 33.98], [2.72, 6.89, 33.89], [0.29, 8.51, 44.39], [0.69, 6.49, 44.61], [0.69, 6.49, 42.36], [0.29, 8.5, 42.39], [0.29, 8.51, 40.27], [0.69, 6.49, 40.24], [0.69, 6.49, 38.08], [0.29, 8.51, 38.15], [0.29, 8.51, 36.01], [0.69, 6.49, 36.0], [0.72, 6.52, 34.03], [0.29, 8.52, 33.79], [8.37, 10.12, 44.39], [8.77, 8.1, 44.61], [8.77, 8.1, 42.36], [8.37, 10.12, 42.39], [8.37, 10.12, 40.27], [8.77, 8.1, 40.24], [8.77, 8.1, 38.09], [8.37, 10.12, 38.15], [8.37, 10.12, 36.02], [8.78, 8.1, 35.96], [8.76, 8.09, 33.88], [8.38, 10.12, 33.8], [5.94, 1.23, 44.39], [6.35, 9.72, 44.61], [6.34, 9.72, 42.36], [5.94, 1.23, 42.39], [5.94, 1.24, 40.27], [6.35, 9.72, 40.24], [6.35, 9.72, 38.08], [5.94, 1.24, 38.15], [5.95, 1.23, 36.01], [6.35, 9.72, 36.0], [6.38, 9.69, 34.03], [5.92, 1.22, 33.75], [4.33, 9.31, 44.39], [4.73, 7.29, 44.61], [4.73, 7.29, 42.36], [4.33, 9.31, 42.39], [4.33, 9.32, 40.27], [4.73, 7.29, 40.24], [4.73, 7.29, 38.09], [4.33, 9.31, 38.15], [4.32, 9.32, 36.01], [4.73, 7.3, 35.98], [4.72, 7.31, 33.98], [4.35, 9.33, 33.76], [1.9, 0.43, 44.39], [2.31, 8.91, 44.61], [2.31, 8.91, 42.36], [1.9, 0.43, 42.39], [1.9, 0.43, 40.27], [2.31, 8.91, 40.24], [2.31, 8.91, 38.09], [1.9, 0.43, 38.15], [1.9, 0.43, 36.01], [2.31, 8.91, 35.96], [2.33, 8.9, 33.9], [1.89, 0.43, 33.79], [9.98, 2.04, 44.39], [10.39, 0.02, 44.61], [10.38, 0.02, 42.36], [9.98, 2.04, 42.39], [9.98, 2.04, 40.27], [10.39, 0.02, 40.24], [10.39, 0.02, 38.08], [9.98, 2.04, 38.15], [9.98, 2.04, 36.01], [10.39, 0.02, 36.02], [10.38, 0.02, 34.07], [9.98, 2.03, 33.8], [7.56, 3.66, 44.39], [7.96, 1.64, 44.61], [7.96, 1.64, 42.36], [7.56, 3.66, 42.39], [7.56, 3.66, 40.27], [7.96, 1.64, 40.24], [7.96, 1.64, 38.09], [7.56, 3.66, 38.16], [7.56, 3.65, 36.03], [7.96, 1.63, 35.96], [7.95, 1.65, 33.89], [7.55, 3.66, 33.88], [3.52, 2.85, 44.39], [3.92, 0.83, 44.61], [3.92, 0.83, 42.36], [3.52, 2.85, 42.39], [3.52, 2.85, 40.27], [3.92, 0.83, 40.24], [3.92, 0.83, 38.08], [3.52, 2.85, 38.16], [3.51, 2.85, 36.03], [3.92, 0.83, 35.99], [3.89, 0.86, 34.01], [3.52, 2.86, 33.89], [1.1, 4.47, 44.39], [1.5, 2.45, 44.61], [1.5, 2.45, 42.36], [1.1, 4.46, 42.39], [1.1, 4.47, 40.27], [1.5, 2.45, 40.24], [1.5, 2.45, 38.09], [1.1, 4.47, 38.15], [1.09, 4.46, 36.01], [1.5, 2.45, 35.96], [1.51, 2.46, 33.9], [1.09, 4.49, 33.74]], "largest_force_eV_per_A": 0.041}, "notes_on_the_results": {"warnings": ["The Fermi level has reached r²SCAN's own conduction band, whose carriers hold it back, so the barriers are less sure. The edges are read just behind the relaxed atoms.", "A negative barrier's size isn't reliable, since the edges were corrected after the charge had settled, and the k-mesh misses the band's extremum. It means that there is little or no barrier, and that the other is about the gap."]}, "run_times": ["structure search with the learned potential PET-MAD and D3 (240 atoms): 249 s on 16 vCPUs (AMD EPYC).", "r²SCAN+rVV10 potentials and edges of a bulk crystal in our DFT code (7 atoms): 7 s on 16 vCPUs (AMD EPYC).", "HSE06 band edges of a bulk crystal in our DFT code (7 atoms): 7 s on 16 vCPUs (AMD EPYC).", "r²SCAN+rVV10 relaxation of a slab in our DFT code, 3 runs (84 to 240 atoms): 148 to 1,514 s each on 16 vCPUs (AMD EPYC).", "r²SCAN+rVV10 single point of a slab in our DFT code (240 atoms): 377 s on 60 vCPUs (AMD EPYC).", "r²SCAN+rVV10 single point of a slab in our DFT code, 2 runs (84 to 156 atoms): 171 to 180 s each on 16 vCPUs (AMD EPYC)."]}